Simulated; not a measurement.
{"material": "amorphous Al₇₂Si₂₀La₈ oxide", "family": "silicate, aluminate and oxynitride glasses", "design": {"Al": 72, "Mg": 0, "Sr": 0, "La": 8, "Y": 0, "Sc": 0, "Ta": 0, "Ti": 0, "nitrogen": 0}, "nominal_atomic_percent": {"Al": 27.69, "Si": 7.69, "La": 3.08, "O": 61.54}, "method": "One small cell of this glass, which a learned potential quenched from the melt. r²SCAN in the DFT code relaxed the atoms without spin, in a cell whose volume the potential had set, and HSE06 was run on the result. A gap lies between a cell's highest filled and lowest empty levels at Γ, so tail and defect states count. The formation energy is from the elements' crystals and O₂ and N₂ molecules, with no correction. The quench is many orders of magnitude faster than any real melt's, and the glass has no hydrogen or pores, so a deposited film may be denser or lighter. This composition may crystallise or unmix when it is really melted.", "check_against_measurements": "None of these values has been checked against measurements.", "atoms_in_the_cell": {"Al": 22, "La": 2, "O": 48, "Si": 6}, "shows_crystalline_order": false, "formation_energy_ev_per_atom": -3.126, "r2scan_gap_ev": 4.21, "hse06_gap_ev": 5.399, "relaxation": {"converged": true, "steps": 6, "energy_change_ev": -0.051, "largest_force_left_ev_per_angstrom": 0.022}, "structure_from_the_learned_potential": {"cubic_cell_side_angstrom": 9.898, "positions_angstrom": {"Al": [[4.227, 7.959, 0.796], [2.158, 3.189, 9.689], [8.036, 8.703, 8.543], [2.274, 2.566, 6.341], [0.26, 1.057, 4.493], [4.425, 3.745, 3.364], [2.201, 5.547, 1.667], [7.146, 6.947, 6.758], [1.397, 2.794, 2.593], [5.026, 1.215, 6.484], [3.179, 0.828, 9.054], [6.728, 1.507, 3.949], [2.799, 5.401, 5.63], [8.096, 9.635, 5.589], [3.339, 0.819, 3.892], [5.958, 3.426, 8.715], [0.314, 0.824, 7.699], [9.832, 4.097, 5.029], [4.713, 8.37, 7.684], [4.921, 1.399, 1.245], [9.7, 7.54, 4.943], [5.782, 4.057, 5.765]], "La": [[0.841, 8.557, 0.931], [8.226, 1.854, 0.691]], "O": [[6.48, 5.44, 6.457], [4.549, 7.879, 6.064], [0.883, 1.51, 6.143], [4.001, 7.304, 8.97], [7.931, 7.849, 5.462], [2.608, 4.125, 2.702], [3.855, 9.099, 3.795], [6.518, 1.141, 2.242], [2.607, 4.949, 9.876], [2.859, 6.7, 4.465], [0.631, 6.747, 6.345], [1.68, 1.105, 3.312], [0.43, 5.674, 1.716], [5.587, 2.796, 7.068], [3.03, 5.566, 7.327], [5.733, 7.302, 1.255], [0.923, 7.271, 9.058], [2.809, 7.196, 1.521], [0.146, 4.865, 8.228], [6.168, 3.134, 4.301], [5.205, 4.86, 2.277], [0.099, 9.27, 5.093], [8.658, 9.853, 7.324], [1.525, 0.173, 8.852], [4.158, 4.363, 5.058], [8.722, 3.666, 6.298], [1.619, 4.055, 5.619], [7.639, 5.91, 2.377], [9.469, 5.651, 4.283], [0.064, 2.902, 3.747], [5.992, 2.081, 9.84], [0.848, 2.78, 0.938], [6.288, 0.507, 5.465], [7.663, 3.821, 8.848], [5.501, 6.976, 3.815], [2.546, 2.526, 8.061], [4.11, 9.702, 0.564], [4.314, 0.206, 7.781], [8.377, 1.0, 4.309], [8.61, 9.473, 0.094], [9.544, 2.265, 8.457], [5.007, 4.818, 8.989], [3.412, 2.111, 0.4], [6.446, 8.233, 7.89], [3.548, 1.579, 5.513], [8.519, 7.031, 8.001], [4.211, 1.984, 2.888], [9.563, 7.741, 3.03]], "Si": [[4.174, 7.675, 4.501], [6.018, 6.247, 2.429], [0.2, 6.476, 7.881], [3.681, 5.645, 8.758], [9.184, 6.175, 2.742], [8.959, 3.69, 7.89]]}}, "structure_relaxed_by_dft": {"cubic_cell_side_angstrom": 9.898, "positions_angstrom": {"Al": [[4.233, 7.939, 0.796], [2.148, 3.182, 9.689], [8.029, 8.722, 8.551], [2.267, 2.576, 6.346], [0.251, 1.06, 4.498], [4.443, 3.741, 3.362], [2.198, 5.548, 1.665], [7.132, 6.95, 6.764], [1.405, 2.81, 2.602], [5.026, 1.216, 6.472], [3.174, 0.82, 9.053], [6.72, 1.496, 3.941], [2.819, 5.397, 5.617], [8.104, 9.627, 5.58], [3.333, 0.82, 3.893], [5.952, 3.429, 8.704], [0.312, 0.822, 7.692], [9.828, 4.099, 5.037], [4.707, 8.366, 7.677], [4.912, 1.394, 1.252], [9.691, 7.545, 4.947], [5.799, 4.054, 5.75]], "La": [[0.857, 8.559, 0.911], [8.197, 1.874, 0.68]], "O": [[6.489, 5.433, 6.456], [4.578, 7.873, 6.057], [0.869, 1.532, 6.14], [3.994, 7.3, 8.97], [7.924, 7.849, 5.474], [2.617, 4.131, 2.703], [3.86, 9.099, 3.791], [6.496, 1.134, 2.228], [2.608, 4.945, 9.873], [2.864, 6.715, 4.483], [0.596, 6.76, 6.364], [1.673, 1.111, 3.317], [0.427, 5.673, 1.73], [5.582, 2.799, 7.058], [3.058, 5.56, 7.314], [5.749, 7.293, 1.235], [0.941, 7.261, 9.056], [2.823, 7.189, 1.54], [0.129, 4.872, 8.234], [6.176, 3.129, 4.286], [5.229, 4.85, 2.27], [0.087, 9.277, 5.113], [8.647, 9.868, 7.321], [1.524, 0.171, 8.842], [4.177, 4.368, 5.046], [8.73, 3.65, 6.306], [1.626, 4.064, 5.609], [7.648, 5.917, 2.391], [9.458, 5.653, 4.293], [0.061, 2.907, 3.751], [5.972, 2.08, 9.834], [0.847, 2.785, 0.951], [6.284, 0.505, 5.457], [7.665, 3.79, 8.847], [5.484, 6.969, 3.793], [2.548, 2.528, 8.06], [4.09, 9.682, 0.563], [4.32, 0.209, 7.781], [8.372, 0.98, 4.283], [8.634, 9.476, 0.099], [9.577, 2.271, 8.468], [5.014, 4.825, 8.999], [3.406, 2.098, 0.397], [6.439, 8.25, 7.897], [3.538, 1.579, 5.517], [8.503, 7.039, 8.026], [4.203, 1.981, 2.889], [9.571, 7.747, 3.047]], "Si": [[4.183, 7.675, 4.499], [6.027, 6.244, 2.421], [0.177, 6.481, 7.895], [3.681, 5.64, 8.756], [9.195, 6.19, 2.758], [8.968, 3.677, 7.896]]}}, "run_times": ["a learned potential's quench at 7 K/ps in LAMMPS, 4 melts to a run, 4 runs (398 to 400 atoms): 3,447 to 4,974 s each on 4 vCPUs (AMD EPYC).", "a learned potential's quench of 6 small cells in LAMMPS (78 atoms): 244 s on 4 vCPUs (AMD EPYC).", "r²SCAN relaxation, 6 runs (78 atoms): 23 to 62 s each on 16 vCPUs (AMD EPYC, Intel Xeon).", "r²SCAN single point, 6 runs (78 atoms): 6 to 15 s each on 16 vCPUs (AMD EPYC, Intel Xeon).", "HSE06 single point, 6 runs (78 atoms): 13 to 35 s each on 16 vCPUs (Intel Xeon)."]}